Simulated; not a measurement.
{"material": "C2/m HgCdO₂(100) on P6₃mc CdSe(10-10)", "family": "junctions of semiconductors and insulators", "design": {"substrate": "CdSe", "film": "HgCdO2", "fit": 1}, "method": "One abrupt interface between two stoichiometric slabs in vacuum, at 0 K, with the film strained to the substrate. Indices are on the axes of each space group's standard setting. Each crystal was relaxed beforehand in r²SCAN+rVV10 in VASP. The learned potential PET-MAD ranked its faces and endings, and with D3 chose the arrangement, and but for magnetic metals and some other magnets set the film's thinning and inner displacements and each slab's far face, which DFT holds as they are. r²SCAN+rVV10 in our DFT code (PAW, 480 eV, dipole correction) relaxed up to 6 Å on each side of the interface, and the same atoms of each slab alone, for up to three pairs of endings. The values are those of the pair with the highest work of separation less the cost of its two cuts, which is the potential's less what the bare slabs gain in DFT. Band edges are those of the unstrained bulk crystals in HSE06, plus any spin–orbit shift from r²SCAN in VASP, lined up by the atoms' potentials in each slab's middle, and followed to the interface along any field there.", "check_against_measurements": {"summary": "The valence offsets were compared with published measurements on 103 pairs, whatever face was measured, and the conduction offsets on 40, many of them derived from measured gaps. They were 0.91 and 0.93 eV off (root mean square). Half of the valence offsets were within 0.38 eV, but 19 missed by over 1 eV, and the worst by 3.9 eV. Sorted afterwards, those with a face that is said to be made neutral by a partly filled plane, or with a warning of a field, did no better than predicting no change, and those with a gap of over 6 eV were about 1.2 eV off. The work and the dipole are unchecked. About a fifth of the library was added after this comparison: most of its magnets, ordered alloys and semimetals, every crystal of over 24 atoms, and those with Pr, Nd or a noble gas.", "properties": {"valence offset": {"bar": "missed, with a mean error in a change of 0.92 eV, against a bar of 0.35 and 1.76 for predicting no change", "least_change_taken_as_resolved": "0.95 eV"}, "conduction offset": {"bar": "missed, with a mean error in a change of 0.70 eV, against a bar of 0.35 and 1.42 for predicting no change", "least_change_taken_as_resolved": "0.95 eV"}}}, "known_limit": "Our DFT code often warns that a k-mesh, which is shifted off Γ, lacks the crystal's symmetry. For 107 bulk crystals with that warning, the HSE06 gaps were within 0.1 eV of VASP's. Its effect on the slabs is untested.", "warnings": ["Nothing tests how far the two crystals would react in time, or whether this interface could be grown. Other faces, endings or oxygen contents can give very different values."], "substrate": {"formula": "CdSe", "space_group": "P6_3mc", "lattice_lengths_A": [4.328, 4.328, 7.049], "face": "(10-10)", "cells_in_the_ending": 1, "outer_planes_before_relaxing": "CdSe, CdSe at 1.2 Å", "on_the_relaxed_bare_face": "each element's outermost atom lies at a depth of 0.0 Å for Se and 0.8 Å for Cd", "hse06_gap_eV": 1.46, "r2scan_rvv10_gap_without_spin_orbit_coupling_eV": 1.08, "spin_orbit_coupling_included": true, "bare_ionisation_energy_eV": 6.23, "bare_electron_affinity_eV": 4.77}, "film": {"formula": "HgCdO2", "space_group": "C2/m", "lattice_lengths_A": [6.019, 3.463, 6.466], "face": "(100)", "cells_in_the_ending": 1, "outer_planes_before_relaxing": "O, HgCd at 0.7 Å, O at 1.4 Å, O at 2.9 Å", "on_the_relaxed_bare_face": "each element's outermost atom lies at a depth of 0.0 Å for O, 0.5 Å for Hg and 0.6 Å for Cd", "note": "The lattice lengths are the unstrained crystal's, and the bare levels the strained film's.", "hse06_gap_eV": 1.85, "r2scan_rvv10_gap_without_spin_orbit_coupling_eV": 0.79, "spin_orbit_coupling_included": true, "bare_ionisation_energy_eV": 6.41, "bare_electron_affinity_eV": 4.56}, "fit": "4 cells of HgCdO₂(100) on 3 of CdSe(10-10), with [010] along [0001], in 91.5 Å² and 200 atoms; the film is strained by +1.8% and +0.4% in the plane and −0.6% along its normal", "values": {"valence_offset_eV": -0.78, "conduction_offset_eV": -0.39, "work_of_separation_J_per_m2": 0.54, "shortest_distance_across_A": 2.28, "interface_dipole_eV": -0.61, "alignment": "staggered (type II), with the lower conduction edge in HgCdO₂ and the higher valence edge in CdSe"}, "standard_errors": {}, "definitions": {"valence_offset_eV": "The film's valence edge less the substrate's.", "conduction_offset_eV": "The film's conduction edge less the substrate's.", "work_of_separation_J_per_m2": "The energy to part the interface into two relaxed slabs, with the film still strained.", "shortest_distance_across_A": "The shortest distance between an atom of the substrate and one of the film.", "interface_dipole_eV": "How far joining raises the film's levels against the substrate's, from where a common vacuum level puts them."}, "search": ["the learned potential PET-MAD, with D3's dispersion, relaxed 32 placings, and has a work of separation of 0.53 J/m² for this one", "CdSe ends, before relaxing and in one cell of its face, in CdSe, CdSe at 1.2 Å", "HgCdO₂ ends, before relaxing and in one cell of its face, in O, HgCd at 0.7 Å, O at 1.4 Å, O at 2.9 Å"], "other_endings": [], "bonding": "shortest distance across 2.28 Å (O–Cd, the film's atom first); contacts within 1.17 times their covalent radii and 0.7 Å of both atoms' shortest: O–Cd 3.3 per nm² at 2.28–2.41 Å, Cd–Se 2.2 per nm² at 2.83–2.86 Å, Hg–Cd 1.1 per nm² at 3.07 Å", "structure": {"cell_A": [[0.0, 7.049, 0.0], [-12.985, 0.0, 0.0], [0.0, 0.0, 57.6]], "symbols": "Cd Se Cd Se Cd Se Cd Se Cd Se Cd Se Cd Se Cd Se Cd Se Cd Se Cd Se Cd Se Cd Se Cd Se Cd Se Cd Se Cd Se Cd Se Cd Se Cd Se Cd Se Cd Se Cd Se Cd Se Cd Se Cd Se Cd Se Cd Se Cd Se Cd Se Cd Se Cd Se Cd Se Cd Se Cd Se Cd Se O Hg Cd O O Hg Cd O O Hg Cd O O Hg Cd O O Hg Cd O O Hg Cd O O Hg Cd O O Hg Cd O O Hg Cd O O Hg Cd O O Hg Cd O O Hg Cd O O Hg Cd O O Hg Cd O O Hg Cd O O Hg Cd O O Hg Cd O O Hg Cd O O Hg Cd O O Hg Cd O O Hg Cd O O Hg Cd O O Hg Cd O O Hg Cd O O Hg Cd O O Hg Cd O O Hg Cd O O Hg Cd O O Hg Cd O O Hg Cd O O Hg Cd O O Hg Cd O", "substrate_atoms": 72, "positions_from_the_learned_potential_A": [[-6.49, 6.54, 7.92], [-6.49, 4.15, 7.08], [-8.66, 3.52, 8.43], [-8.66, 0.8, 8.55], [-4.33, 7.0, 11.07], [-4.33, 4.35, 10.99], [-6.49, 3.52, 12.26], [-6.49, 0.87, 12.26], [-6.49, 7.05, 14.76], [-6.49, 4.39, 14.76], [-8.66, 3.52, 16.01], [-8.66, 0.87, 16.01], [-4.33, 7.05, 18.51], [-4.33, 4.39, 18.51], [-6.49, 3.52, 19.76], [-6.49, 0.87, 19.76], [-6.49, 7.05, 22.26], [-6.49, 4.39, 22.26], [-8.65, 3.59, 23.62], [-8.66, 0.95, 23.33], [-4.52, 6.91, 26.8], [-4.19, 4.52, 25.7], [-5.99, 3.23, 26.93], [-6.87, 0.84, 27.12], [-2.16, 6.54, 7.92], [-2.16, 4.15, 7.08], [-4.33, 3.52, 8.43], [-4.33, 0.8, 8.55], [-12.98, 7.0, 11.07], [-0.0, 4.35, 10.99], [-2.16, 3.52, 12.26], [-2.16, 0.87, 12.26], [-2.16, 7.05, 14.76], [-2.16, 4.39, 14.76], [-4.33, 3.52, 16.01], [-4.33, 0.87, 16.01], [-0.0, 7.05, 18.51], [-0.0, 4.39, 18.51], [-2.16, 3.52, 19.76], [-2.16, 0.87, 19.76], [-2.16, 7.05, 22.26], [-2.16, 4.39, 22.26], [-4.34, 3.28, 23.28], [-4.33, 0.73, 23.66], [-12.98, 0.0, 26.02], [-12.93, 4.39, 25.98], [-2.17, 3.17, 26.51], [-2.11, 0.81, 27.4], [-10.82, 6.54, 7.92], [-10.82, 4.15, 7.08], [-12.99, 3.52, 8.43], [-12.98, 0.8, 8.55], [-8.66, 7.0, 11.07], [-8.66, 4.35, 10.99], [-10.82, 3.52, 12.26], [-10.82, 0.87, 12.26], [-10.82, 7.05, 14.76], [-10.82, 4.39, 14.76], [-12.99, 3.52, 16.01], [-12.99, 0.87, 16.01], [-8.66, 7.05, 18.51], [-8.66, 4.39, 18.51], [-10.82, 3.52, 19.76], [-10.82, 0.87, 19.76], [-10.82, 7.05, 22.26], [-10.82, 4.39, 22.26], [-12.98, 3.51, 23.47], [-0.01, 0.86, 23.51], [-8.74, 6.85, 25.65], [-8.5, 4.29, 26.18], [-10.8, 3.22, 27.03], [-10.71, 0.65, 27.07], [-2.91, 1.19, 50.52], [-1.01, 1.19, 50.04], [-4.14, 2.96, 49.94], [-5.59, 1.19, 49.53], [-3.84, 2.96, 47.69], [-1.97, 2.94, 47.11], [-5.22, 1.19, 47.2], [-0.09, 2.94, 46.54], [-4.66, 1.29, 45.0], [-2.82, 1.13, 44.29], [-6.07, 2.89, 44.29], [-0.98, 0.98, 43.57], [-5.41, 3.05, 42.1], [-3.57, 2.89, 41.39], [-0.33, 1.13, 41.39], [-1.73, 2.74, 40.67], [-6.17, 1.29, 39.2], [-4.33, 1.13, 38.49], [-1.08, 2.89, 38.49], [-2.49, 0.98, 37.78], [-0.43, 3.05, 36.31], [-5.08, 2.89, 35.59], [-1.84, 1.13, 35.59], [-3.24, 2.74, 34.88], [-1.3, 1.11, 33.33], [-5.92, 1.1, 32.7], [-2.66, 2.86, 32.68], [-4.07, 1.13, 32.04], [-2.22, 2.92, 30.32], [-6.87, 2.84, 29.83], [-3.61, 1.12, 29.83], [-5.01, 2.94, 29.1], [-9.4, 1.19, 50.52], [-7.5, 1.19, 50.04], [-10.63, 2.96, 49.94], [-12.08, 1.19, 49.53], [-10.33, 2.96, 47.69], [-8.46, 2.94, 47.11], [-11.71, 1.19, 47.2], [-6.58, 2.94, 46.54], [-11.15, 1.29, 45.0], [-9.31, 1.13, 44.29], [-12.56, 2.89, 44.29], [-7.47, 0.98, 43.57], [-11.91, 3.05, 42.1], [-10.07, 2.89, 41.39], [-6.82, 1.13, 41.39], [-8.23, 2.74, 40.67], [-12.66, 1.29, 39.2], [-10.82, 1.13, 38.49], [-7.58, 2.89, 38.49], [-8.98, 0.98, 37.78], [-6.92, 3.05, 36.31], [-11.58, 2.89, 35.59], [-8.33, 1.13, 35.59], [-9.74, 2.74, 34.88], [-7.77, 1.07, 33.35], [-12.41, 1.09, 32.72], [-9.16, 2.81, 32.71], [-10.54, 1.08, 32.09], [-8.76, 2.78, 30.41], [-0.32, 2.95, 29.74], [-10.16, 1.02, 29.84], [-11.39, 2.97, 29.21], [-2.91, 4.72, 50.52], [-1.01, 4.71, 50.04], [-4.14, 6.48, 49.94], [-5.59, 4.72, 49.53], [-3.84, 6.48, 47.69], [-1.97, 6.47, 47.11], [-5.22, 4.71, 47.2], [-0.09, 6.47, 46.54], [-4.66, 4.81, 45.0], [-2.82, 4.66, 44.29], [-6.07, 6.42, 44.29], [-0.98, 4.5, 43.57], [-5.41, 6.57, 42.1], [-3.57, 6.42, 41.39], [-0.33, 4.65, 41.39], [-1.73, 6.26, 40.67], [-6.17, 4.81, 39.2], [-4.33, 4.66, 38.49], [-1.08, 6.42, 38.49], [-2.49, 4.5, 37.78], [-0.43, 6.57, 36.31], [-5.08, 6.42, 35.59], [-1.84, 4.65, 35.59], [-3.24, 6.26, 34.88], [-1.32, 4.62, 33.34], [-5.95, 4.59, 32.74], [-2.71, 6.39, 32.71], [-4.08, 4.58, 32.12], [-2.33, 6.35, 30.47], [-6.77, 6.35, 29.7], [-3.69, 4.62, 29.92], [-4.83, 6.35, 29.09], [-9.4, 4.72, 50.52], [-7.5, 4.71, 50.04], [-10.63, 6.48, 49.94], [-12.08, 4.72, 49.53], [-10.33, 6.48, 47.69], [-8.46, 6.47, 47.11], [-11.71, 4.71, 47.2], [-6.58, 6.47, 46.54], [-11.15, 4.81, 45.0], [-9.31, 4.66, 44.29], [-12.56, 6.42, 44.29], [-7.47, 4.5, 43.57], [-11.91, 6.57, 42.1], [-10.07, 6.42, 41.39], [-6.82, 4.65, 41.39], [-8.23, 6.26, 40.67], [-12.66, 4.81, 39.2], [-10.82, 4.66, 38.49], [-7.58, 6.42, 38.49], [-8.98, 4.5, 37.78], [-6.92, 6.57, 36.31], [-11.58, 6.42, 35.59], [-8.33, 4.65, 35.59], [-9.74, 6.26, 34.88], [-7.81, 4.6, 33.35], [-12.41, 4.6, 32.8], [-9.16, 6.38, 32.68], [-10.52, 4.57, 32.25], [-8.65, 6.34, 30.39], [-0.4, 6.29, 30.04], [-10.09, 4.62, 30.06], [-11.48, 6.25, 29.66]], "relaxed_positions_A": [[-6.49, 6.54, 7.92], [-6.49, 4.15, 7.08], [-8.66, 3.52, 8.43], [-8.66, 0.8, 8.55], [-4.33, 7.0, 11.07], [-4.33, 4.35, 10.99], [-6.49, 3.52, 12.26], [-6.49, 0.87, 12.26], [-6.49, 7.05, 14.76], [-6.49, 4.39, 14.76], [-8.66, 3.52, 16.01], [-8.66, 0.87, 16.01], [-4.33, 7.05, 18.51], [-4.33, 4.39, 18.51], [-6.49, 3.52, 19.76], [-6.49, 0.87, 19.76], [-6.49, 7.05, 22.26], [-6.49, 4.39, 22.26], [-8.64, 3.59, 23.62], [-8.66, 0.95, 23.33], [-4.51, 6.91, 26.77], [-4.18, 4.51, 25.7], [-6.0, 3.24, 26.93], [-6.86, 0.85, 27.13], [-2.16, 6.54, 7.92], [-2.16, 4.15, 7.08], [-4.33, 3.52, 8.43], [-4.33, 0.8, 8.55], [-12.98, 7.0, 11.07], [-0.0, 4.35, 10.99], [-2.16, 3.52, 12.26], [-2.16, 0.87, 12.26], [-2.16, 7.05, 14.76], [-2.16, 4.39, 14.76], [-4.33, 3.52, 16.01], [-4.33, 0.87, 16.01], [0.0, 7.05, 18.51], [0.0, 4.39, 18.51], [-2.16, 3.52, 19.76], [-2.16, 0.87, 19.76], [-2.16, 7.05, 22.26], [-2.16, 4.39, 22.26], [-4.34, 3.27, 23.25], [-4.33, 0.72, 23.68], [-12.98, -0.01, 26.0], [-12.92, 4.38, 25.99], [-2.16, 3.17, 26.53], [-2.1, 0.8, 27.41], [-10.82, 6.54, 7.92], [-10.82, 4.15, 7.08], [-12.99, 3.52, 8.43], [-12.98, 0.8, 8.55], [-8.66, 7.0, 11.07], [-8.66, 4.35, 10.99], [-10.82, 3.52, 12.26], [-10.82, 0.87, 12.26], [-10.82, 7.05, 14.76], [-10.82, 4.39, 14.76], [-12.99, 3.52, 16.01], [-12.99, 0.87, 16.01], [-8.66, 7.05, 18.51], [-8.66, 4.39, 18.51], [-10.82, 3.52, 19.76], [-10.82, 0.87, 19.76], [-10.82, 7.05, 22.26], [-10.82, 4.39, 22.26], [-12.98, 3.51, 23.46], [-0.01, 0.86, 23.51], [-8.72, 6.85, 25.64], [-8.49, 4.28, 26.2], [-10.79, 3.22, 27.02], [-10.71, 0.64, 27.06], [-2.95, 1.2, 50.5], [-1.05, 1.2, 50.02], [-4.18, 2.97, 49.92], [-5.63, 1.2, 49.52], [-3.88, 2.97, 47.68], [-2.01, 2.95, 47.09], [-5.26, 1.2, 47.19], [-0.13, 2.95, 46.52], [-4.7, 1.3, 44.98], [-2.86, 1.14, 44.27], [-6.11, 2.9, 44.27], [-1.02, 0.99, 43.56], [-5.45, 3.06, 42.09], [-3.61, 2.9, 41.37], [-0.37, 1.14, 41.37], [-1.77, 2.75, 40.66], [-6.21, 1.3, 39.19], [-4.37, 1.14, 38.48], [-1.12, 2.9, 38.48], [-2.53, 0.99, 37.76], [-0.47, 3.06, 36.29], [-5.12, 2.9, 35.58], [-1.88, 1.14, 35.58], [-3.28, 2.75, 34.87], [-1.32, 1.11, 33.33], [-5.94, 1.1, 32.69], [-2.67, 2.86, 32.66], [-4.08, 1.13, 32.02], [-2.23, 2.92, 30.34], [-6.86, 2.85, 29.85], [-3.6, 1.12, 29.82], [-4.99, 2.95, 29.1], [-9.44, 1.2, 50.5], [-7.54, 1.2, 50.02], [-10.67, 2.97, 49.92], [-12.12, 1.2, 49.52], [-10.37, 2.97, 47.68], [-8.5, 2.95, 47.09], [-11.75, 1.2, 47.19], [-6.62, 2.95, 46.52], [-11.19, 1.3, 44.98], [-9.35, 1.14, 44.27], [-12.6, 2.9, 44.27], [-7.51, 0.99, 43.56], [-11.95, 3.06, 42.09], [-10.11, 2.9, 41.37], [-6.86, 1.14, 41.37], [-8.27, 2.75, 40.66], [-12.7, 1.3, 39.19], [-10.86, 1.14, 38.48], [-7.62, 2.9, 38.48], [-9.02, 0.99, 37.76], [-6.96, 3.06, 36.29], [-11.62, 2.9, 35.58], [-8.37, 1.14, 35.58], [-9.78, 2.75, 34.87], [-7.79, 1.07, 33.36], [-12.42, 1.09, 32.71], [-9.17, 2.81, 32.7], [-10.55, 1.08, 32.08], [-8.76, 2.78, 30.42], [-0.32, 2.95, 29.74], [-10.16, 1.01, 29.81], [-11.38, 2.97, 29.21], [-2.95, 4.73, 50.5], [-1.05, 4.72, 50.02], [-4.18, 6.49, 49.92], [-5.63, 4.73, 49.52], [-3.88, 6.49, 47.68], [-2.01, 6.48, 47.09], [-5.26, 4.72, 47.19], [-0.13, 6.48, 46.52], [-4.7, 4.82, 44.98], [-2.86, 4.66, 44.27], [-6.11, 6.42, 44.27], [-1.02, 4.51, 43.56], [-5.45, 6.58, 42.09], [-3.61, 6.43, 41.37], [-0.37, 4.66, 41.37], [-1.77, 6.27, 40.66], [-6.21, 4.82, 39.19], [-4.37, 4.66, 38.48], [-1.12, 6.42, 38.48], [-2.53, 4.51, 37.76], [-0.47, 6.58, 36.29], [-5.12, 6.43, 35.58], [-1.88, 4.66, 35.58], [-3.28, 6.27, 34.87], [-1.34, 4.62, 33.34], [-5.96, 4.6, 32.74], [-2.72, 6.39, 32.69], [-4.09, 4.59, 32.12], [-2.32, 6.36, 30.47], [-6.76, 6.35, 29.71], [-3.67, 4.63, 29.9], [-4.83, 6.34, 29.09], [-9.44, 4.73, 50.5], [-7.54, 4.72, 50.02], [-10.67, 6.49, 49.92], [-12.12, 4.73, 49.52], [-10.37, 6.49, 47.68], [-8.5, 6.48, 47.09], [-11.75, 4.72, 47.19], [-6.62, 6.48, 46.52], [-11.19, 4.82, 44.98], [-9.35, 4.66, 44.27], [-12.6, 6.42, 44.27], [-7.51, 4.51, 43.56], [-11.95, 6.58, 42.09], [-10.11, 6.43, 41.37], [-6.86, 4.66, 41.37], [-8.27, 6.27, 40.66], [-12.7, 4.82, 39.19], [-10.86, 4.66, 38.48], [-7.62, 6.42, 38.48], [-9.02, 4.51, 37.76], [-6.96, 6.58, 36.29], [-11.62, 6.43, 35.58], [-8.37, 4.66, 35.58], [-9.78, 6.27, 34.87], [-7.83, 4.6, 33.35], [-12.42, 4.6, 32.79], [-9.17, 6.38, 32.67], [-10.53, 4.57, 32.24], [-8.64, 6.34, 30.39], [-0.39, 6.29, 30.04], [-10.08, 4.61, 30.04], [-11.47, 6.25, 29.66]], "largest_force_eV_per_A": 0.033}, "run_times": ["structure search with the learned potential PET-MAD and D3 (200 atoms): 338 s on 16 vCPUs (AMD EPYC).", "r²SCAN+rVV10 potentials and edges of a bulk crystal in our DFT code, 2 runs (4 atoms): 4 to 6 s each on 16 vCPUs (AMD EPYC).", "HSE06 band edges of a bulk crystal in our DFT code, 2 runs (4 atoms): 6 to 26 s each on 16 vCPUs (AMD EPYC, Intel Xeon).", "r²SCAN+rVV10 relaxation of a slab in our DFT code, 3 runs (72 to 200 atoms): 57 to 730 s each on 16 vCPUs (Intel Xeon).", "r²SCAN+rVV10 single point of a slab in our DFT code, 3 runs (72 to 200 atoms): 95 to 530 s each on 16 vCPUs (AMD EPYC, Intel Xeon)."]}